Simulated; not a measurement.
{"film": "amorphous In–Zn oxide (In:Zn = 2:1)", "defect": "an oxygen vacancy", "series": "Oxygen vacancies in amorphous In–Zn oxide (In:Zn = 2:1), from site to site", "method": "Plane-wave PAW DFT in our DFT code, at the one k-point (¼, ¼, ¼) and at the film's own fixed lattice. r²SCAN found the structures, with the middle of a smooth cutoff at 330 eV in the searches and then at 540 eV. HSE06, DD-PBE0 and HISS are single points at those structures, at 510 eV. DD-PBE0 has 1/ε∞ = 0.246 of exact exchange, by the film's calculated ε∞, and HISS is a double range-separated hybrid. An even number of electrons was relaxed without spin, and then tested for a lower magnetic state in r²SCAN, but in the hybrids only at saddles with a narrow gap. \"HSE06, relaxed\" is no single point, but has each structure converged again in HSE06. At each charge DFT relaxed starting structures about the site, and for a full shell that stayed there a learned potential proposed more. The lowest form at the site was taken, which needn't be the lowest in the cell. Where hops were searched, it then settled, step by step, into any lower minimum that it reaches with its electrons kept, either over less than 0.2 eV or, if that minimum is no hop away, by a way no higher than its lowest hop. Values are for the settled form unless they say otherwise. A vacancy lies at that O site of the perfect film which is left over when all O are matched to those by the least movement, so it can move while trapped electrons stay on some of the same metals. An ionised one often settles at another site, and its main level then includes that move. Annealing, which wasn't done, would let an ionised one find lower sites and the glass close up further about it, and so raise its levels. A hop moves an O or H by over 1.5 Å to another site, or changes what an H is bonded to. It keeps any trapped electrons at every minimum and saddle on its way, and in r²SCAN has a barrier back of at least 0.15 eV. Its barrier is r²SCAN's highest saddle over the start, with no zero-point energy or correction for images. Where it has several, those within 0.1 eV of that one were tested too, and some lower ones, as where its prefactor is large. Its rate adds the waiting time over any of them that lengthens the wait by a quarter or more in some method. An untested one may still be the slowest. A rate is along that one way, and counts no time in any minimum but the start. A hop's end may fall further. A single hop may be undone, so these aren't the activation energies of diffusion. Climbing-image nudged elastic bands (NEBs) ran towards the likeliest neighbouring minima. A saddle was sought at each hump, and any that converged was relaxed down both sides, until saddles, or NEBs with no hump, joined the two ends, or a few rounds had run. The lowest hops found are given, with each sort of end in turn. Rates are from harmonic transition-state theory with quantum modes and no thermal expansion, times Skodje and Truhlar's tunnelling factor for a parabolic barrier. A prefactor is one saddle's rate divided by exp(−barrier/kT), so it includes the zero-point energy, which the barrier leaves out. Every method's rate has r²SCAN's prefactor, in which any other mode within 15 cm⁻¹ of zero counts as 15. The modes are the whole cell's, at the lower cutoff. Structures and charges are r²SCAN's. In, Ga and Zn count as bonded to O within 2.65, 2.35 and 2.5 Å, and to H within 2.45, 2.2 and 2.25. A bond to O is broken or made if it passes that by 0.15 Å on both sides. Coordinates are in Å from the O, the vacant site, the H or the middle of two H.", "film's_making": "The film is modelled by 8 cubic, periodic and stoichiometric cells of 168 atoms, with no surface and no hydrogen of their own. A learned potential cooled each from a melt, at 30 K/ps from 1,900 to 700 K, at no pressure. Most compositions were cooled more slowly, but those like this one then tend to crystallise. r²SCAN relaxed the cells to zero pressure, though a cube keeps a shear stress of about 1 GPa, and aged them: it put a vacancy (neutral, and +2) or a proton at each O, or a hydride beside each metal atom, relaxed, undid that and relaxed again, and kept any form that was over 0.04 eV lower with no O–O or metal–metal bond. A wider search can still find lower ones. A sputtered or ALD film isn't made so, and its structure may differ.", "known_errors": "At 34 sites r²SCAN's search was repeated with twice the effort and another seed. Of their 50 lowest barriers, 37 stayed within 0.05 eV. The rest moved by a median of 24%, and three several-fold, mostly as the defect began in another form. At the full cutoff and with opposite finite differences, 12 hops' r²SCAN prefactors moved by 0.08 of a decade (root mean square; 20%), but the harmonic approximation itself wasn't tested. Converged again in cells eight times as large, in r²SCAN at the lower cutoff, 61 barriers moved by 0.10 eV (root mean square; 12% of their mean), and most where the defect rearranges the film widely. Nine more had saddles whose filled level lay over r²SCAN's conduction edge or within 0.3 eV of it, and at least four of those ionised. Even with their electrons kept at the defect, the nine fell by 25% on average (17% in HSE06 at those structures), and two by over 75%. At the same structures, 31 r²SCAN barriers differed in VASP by 0.05 eV (root mean square; 6%). Against the RPA at the same structures, 36 barriers of defects with H were on average 12% lower in r²SCAN, and 7 to 8% in HSE06 and DD-PBE0, while HISS's scattered by 12%. For 24 of bare vacancies, the root mean square difference was 5% in HSE06 and DD-PBE0, 10% in r²SCAN and 14% in HISS. ", "lab_check": "We found no measured barrier or rate that is known to be this defect's, so these values are unchecked. Models of films' anneals and transistors' drift that were built on like calculations have missed their tests against measurements.", "cell": {"atoms": "In48 Zn24 O96", "side_Å": 13.03, "film's_density_g/cm³": 6.48}, "site": "cell 3, site 115 (In3Zn), an O that was chosen at random, apart from its cell's others", "charges": [{"charge": "+2", "start": {"vacant_O_site_in_the_perfect_film": {"its_metals_(and_how_many_O_each_has)": "Zn at 1.93 Å (4 O), In at 2.19 Å (5 O), In at 2.20 Å (5 O), In at 2.20 Å (5 O)", "Bader_charge_e": -1.26, "electron's_potential_energy_over_the_mean_at_O_eV": -0.73}}, "search": "12 relaxations at neighbouring places, 36 NEBs and 39 saddles", "hops": [{"hop": "the vacancy moves", "saddles_on_the_way": 2, "film's_change": {"furthest_move": "O by 2.07 Å", "move_over_0.5_Å": "9 O, 4 In and 2 Zn", "bonds_broken": "9 In–O and 1 Zn–O", "bonds_made": "8 In–O and 2 Zn–O"}, "saddle": {"its_unstable_mode_moves_most": "O", "moving_O's_metals": "In at 2.07 Å (5 O), In at 2.25 Å (5 O), Zn at 2.33 Å (5 O)", "atoms_within_3.5_Å_of_the_moving_O_xyz": "O 0.00 0.00 0.00; In 1.25 -1.52 0.63; In 0.79 1.63 -1.33; Zn 0.34 1.61 1.65; O -1.31 1.75 -1.50; In -1.93 -0.17 -1.87; In -1.63 -1.24 1.98; O 1.95 0.15 2.10; O 1.74 2.38 0.37; O 2.36 0.16 -1.98; O -2.94 -0.04 1.10; O 0.28 -1.97 2.54; O -2.38 -1.98 -1.05; O 0.23 -3.33 -0.11; O -1.30 2.89 1.28", "imaginary_wavenumber_cm⁻¹": 83}, "end": {"metals_about_the_emptied_site": "In2Zn"}, "end_over_the_start_eV": {"r²SCAN": -0.74, "HSE06": -0.89, "DD-PBE0": -0.88, "HISS": -1.0, "HSE06, relaxed": -0.83}, "barrier_eV": {"r²SCAN": 0.39, "HSE06": 0.36, "DD-PBE0": 0.37, "HISS": 0.39, "HSE06, relaxed": 0.41}, "barrier's_range_across_methods": {"eV": 0.04, "percent_of_their_mean": 10}, "zero-point_change_eV": 0.01, "rates": {"100 °C": {"prefactor_THz": 1.1, "log10_of_the_rate_per_second": {"r²SCAN": 6.7, "HSE06": 7.1, "DD-PBE0": 7.0, "HISS": 6.7, "HSE06, relaxed": 6.6}, "range_in_decades": 0.5}, "250 °C": {"prefactor_THz": 1.2, "log10_of_the_rate_per_second": {"r²SCAN": 8.3, "HSE06": 8.5, "DD-PBE0": 8.5, "HISS": 8.3, "HSE06, relaxed": 8.2}, "range_in_decades": 0.4}, "400 °C": {"prefactor_THz": 1.2, "log10_of_the_rate_per_second": {"r²SCAN": 9.1, "HSE06": 9.3, "DD-PBE0": 9.3, "HISS": 9.1, "HSE06, relaxed": 9.0}, "range_in_decades": 0.3}}}, {"hop": "the vacancy moves", "saddles_on_the_way": 3, "film's_change": {"furthest_move": "O by 1.98 Å", "move_over_0.5_Å": "10 O, 4 In and 2 Zn", "bonds_broken": "9 In–O and 1 Zn–O", "bonds_made": "10 In–O and 4 Zn–O"}, "saddle": {"its_unstable_mode_moves_most": "O", "moving_O's_metals": "Zn at 1.87 Å (3 O), In at 2.16 Å (5 O), In at 2.55 Å (5 O)", "atoms_within_3.5_Å_of_the_moving_O_xyz": "O 0.00 0.00 0.00; Zn -0.34 -1.40 -1.19; In -0.88 1.94 0.37; In 1.23 1.13 -1.93; O -0.42 2.32 -1.61; In -0.50 -1.52 2.44; O 0.04 2.29 2.20; O 0.59 -3.05 -1.00; O 2.64 0.03 1.97; O 2.67 -0.42 -1.90; O -2.18 -0.16 2.51; O -0.42 -1.28 -3.05; O -2.94 1.65 0.28", "imaginary_wavenumber_cm⁻¹": 130}, "end": {"metals_about_the_emptied_site": "In3Zn"}, "end_over_the_start_eV": {"r²SCAN": 0.04, "HSE06": 0.02, "DD-PBE0": 0.02, "HISS": 0.07, "HSE06, relaxed": 0.06}, "barrier_eV": {"r²SCAN": 0.74, "HSE06": 0.65, "DD-PBE0": 0.67, "HISS": 0.67, "HSE06, relaxed": 0.7}, "barrier's_range_across_methods": {"eV": 0.09, "percent_of_their_mean": 13}, "zero-point_change_eV": 0.01, "rates": {"100 °C": {"prefactor_THz": 1.4, "log10_of_the_rate_per_second": {"r²SCAN": 2.2, "HSE06": 3.4, "DD-PBE0": 3.1, "HISS": 3.1, "HSE06, relaxed": 2.7}, "range_in_decades": 1.2}, "250 °C": {"prefactor_THz": 1.5, "log10_of_the_rate_per_second": {"r²SCAN": 5.1, "HSE06": 5.9, "DD-PBE0": 5.8, "HISS": 5.7, "HSE06, relaxed": 5.5}, "range_in_decades": 0.8}, "400 °C": {"prefactor_THz": 1.6, "log10_of_the_rate_per_second": {"r²SCAN": 6.7, "HSE06": 7.3, "DD-PBE0": 7.2, "HISS": 7.2, "HSE06, relaxed": 7.0}, "range_in_decades": 0.6}}}, {"hop": "the vacancy moves", "saddles_on_the_way": 2, "film's_change": {"furthest_move": "O by 2.14 Å", "move_over_0.5_Å": "8 O, 2 Zn and 5 In", "bonds_broken": "7 In–O and 1 Zn–O", "bonds_made": "6 In–O and 2 Zn–O"}, "saddle": {"its_unstable_mode_moves_most": "O", "moving_O's_metals": "In at 1.99 Å (4 O), In at 2.14 Å (5 O)", "atoms_within_3.5_Å_of_the_moving_O_xyz": "O 0.00 0.00 0.00; In -0.55 1.92 -0.07; In -1.72 -1.12 -0.61; Zn 0.62 -2.54 0.79; Zn 2.51 0.66 -0.89; O 1.51 -1.30 2.01; O -1.27 -1.05 -2.59; O -1.09 2.10 -2.04; O -1.18 -2.96 0.15; O -3.38 0.10 -0.16; O 0.87 1.91 2.71", "imaginary_wavenumber_cm⁻¹": 88}, "end": {"metals_about_the_emptied_site": "In3"}, "end_over_the_start_eV": {"r²SCAN": 0.76, "HSE06": 0.59, "DD-PBE0": 0.61, "HISS": 0.56}, "barrier_eV": {"r²SCAN": 1.03, "HSE06": 0.84, "DD-PBE0": 0.86, "HISS": 0.8, "HSE06, relaxed": 0.88}, "barrier's_range_across_methods": {"eV": 0.23, "percent_of_their_mean": 26}, "zero-point_change_eV": 0.0, "rates": {"100 °C": {"prefactor_THz": 13.0, "log10_of_the_rate_per_second": {"r²SCAN": -0.8, "HSE06": 1.8, "DD-PBE0": 1.5, "HISS": 2.3, "HSE06, relaxed": 1.2}, "range_in_decades": 3.1}, "250 °C": {"prefactor_THz": 14.0, "log10_of_the_rate_per_second": {"r²SCAN": 3.3, "HSE06": 5.1, "DD-PBE0": 4.9, "HISS": 5.5, "HSE06, relaxed": 4.7}, "range_in_decades": 2.2}, "400 °C": {"prefactor_THz": 15.0, "log10_of_the_rate_per_second": {"r²SCAN": 5.5, "HSE06": 6.9, "DD-PBE0": 6.7, "HISS": 7.2, "HSE06, relaxed": 6.6}, "range_in_decades": 1.7}}, "notes": ["At the end, relaxing in HSE06 led to another structure, with a move of 1.0 Å, so that has no value."]}]}, {"charge": "0", "start": {"vacant_O_site_in_the_perfect_film": {"its_metals_(and_how_many_O_each_has)": "Zn at 1.93 Å (4 O), In at 2.19 Å (5 O), In at 2.20 Å (5 O), In at 2.20 Å (5 O)", "Bader_charge_e": -1.26, "electron's_potential_energy_over_the_mean_at_O_eV": -0.73}, "trapped_electrons": {"of_the_highest_filled_level": "In with 3 O has 20% (and gains 0.67 e), Zn with 3 O has 19% (and gains 0.42 e)", "closest_of_those_metals": "In–Zn at 2.58 Å, against 3.46 in the perfect film"}}, "search": "13 relaxations at neighbouring places, 16 NEBs and 13 saddles", "ionising": "It can give electrons to the conduction band. In r²SCAN the lowest such way found has its top 0.37 eV over the start. That is only an upper bound, and has no rate, since the band lies well over its true edge at this k-point. That way is lower than any hop that was found at this charge, so in r²SCAN it would probably ionise first.", "hops": [{"hop": "the vacancy moves", "saddles_on_the_way": 1, "film's_change": {"furthest_move": "O by 3.85 Å", "move_over_0.5_Å": "8 O and 3 In", "bonds_broken": "6 In–O and 2 Zn–O", "bonds_made": "7 In–O and 2 Zn–O"}, "saddle": {"its_unstable_mode_moves_most": "O", "moving_O's_metals": "Zn at 1.92 Å (4 O), In at 2.01 Å (5 O), In at 2.24 Å (6 O)", "atoms_within_3.5_Å_of_the_moving_O_xyz": "O 0.00 0.00 0.00; Zn 0.62 -1.73 -0.55; In -1.56 -0.06 1.27; In 1.67 1.20 -0.89; O 2.44 -0.80 -0.67; O -0.26 -1.62 -2.29; Zn -1.57 -0.20 -2.39; O 0.25 2.71 -1.18; O 2.19 1.67 1.13; O -0.51 1.33 2.70; O -2.36 -2.03 0.56; In 2.82 -0.35 1.53", "imaginary_wavenumber_cm⁻¹": 80}, "end": {"trapped_electrons": {"of_the_highest_filled_level": "In with 4 O has 20% (and gains 0.70 e), Zn with 3 O has 14% (and gains 0.34 e)", "closest_of_those_metals": "In–Zn at 2.65 Å, against 3.27 in the perfect film"}, "metals_about_the_emptied_site": "In2Zn2"}, "end_over_the_start_eV": {"r²SCAN": 0.22, "HSE06": 0.17, "DD-PBE0": 0.17, "HISS": 0.11, "HSE06, relaxed": 0.16}, "barrier_eV": {"r²SCAN": 1.41, "HSE06": 1.38, "DD-PBE0": 1.38, "HISS": 1.36, "HSE06, relaxed": 1.37}, "barrier's_range_across_methods": {"eV": 0.05, "percent_of_their_mean": 3}, "zero-point_change_eV": 0.01, "rates": {"100 °C": {"prefactor_THz": 12.0, "log10_of_the_rate_per_second": {"r²SCAN": -6.0, "HSE06": -5.5, "DD-PBE0": -5.5, "HISS": -5.3, "HSE06, relaxed": -5.4}, "range_in_decades": 0.6}, "250 °C": {"prefactor_THz": 14.0, "log10_of_the_rate_per_second": {"r²SCAN": -0.4, "HSE06": -0.1, "DD-PBE0": -0.1, "HISS": 0.0, "HSE06, relaxed": -0.1}, "range_in_decades": 0.5}, "400 °C": {"prefactor_THz": 15.0, "log10_of_the_rate_per_second": {"r²SCAN": 2.6, "HSE06": 2.9, "DD-PBE0": 2.9, "HISS": 3.0, "HSE06, relaxed": 2.9}, "range_in_decades": 0.4}}, "notes": ["At the end, in r²SCAN, the highest filled level lies over the conduction edge or within 0.3 eV of it, so in a larger cell the band may take its electrons."]}]}], "note_on_the_runs": "A run of rough relaxations has up to four, with the time of all and the steps of the longest.", "run_times": ["rough r²SCAN relaxations of a search, in our DFT code, 7 runs (167 atoms): 55 to 450 s each on 4 vCPUs (AMD EPYC).", "rough r²SCAN bands, with their saddles and descents, in our DFT code, 52 runs (167 atoms): 86 to 1,412 s each on 8 vCPUs (AMD EPYC, Intel Xeon).", "r²SCAN saddle search and single point, in our DFT code, 4 runs (167 atoms): 187 to 743 s each on 8 vCPUs (AMD EPYC, Intel Xeon).", "single points in HSE06, DD-PBE0, HISS, with the search for lower states, in our DFT code, 6 runs (167 atoms): 36 to 47 s each on one H200.", "HSE06 saddle search and single point, in our DFT code, 3 runs (167 atoms): 28 to 30 s each on one H200.", "r²SCAN relaxation and single point, in our DFT code, 5 runs (167 atoms): 156 to 778 s each on 8 vCPUs (AMD EPYC, Intel Xeon).", "HSE06 relaxation and single point, in our DFT code, 3 runs (167 atoms): 20 to 35 s each on one H200.", "the whole cell's rough r²SCAN force constants, by finite differences, in our DFT code, 5 runs (167 atoms): 168 to 177 s each on one H200.", "single points in HSE06, DD-PBE0, HISS, with the search for lower states, in our DFT code, 2 runs (167 atoms): 38 to 41 s each on one H100.", "HSE06 saddle search and single point, in our DFT code (167 atoms): 37 s on one H100.", "HSE06 relaxation and single point, in our DFT code (167 atoms): 27 s on one H100.", "the whole cell's rough r²SCAN force constants, by finite differences, in our DFT code (167 atoms): 185 s on one H100."]}